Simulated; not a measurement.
{"formula": "IrPt3Si4", "space_group": "Pm", "property": "plasma frequency and Fermi velocity", "method": {"name": "r²SCAN", "program": "The DFT code and BoltzTraP2 26.3.1", "known_error": "In our tests on 28 metals, its plasma frequencies missed the measured ones by 13% in the median and were mostly too high, most of all in the magnets Fe and FeSn, at 1.7 and 2.6 times the measured."}, "notes": ["BoltzTraP2 interpolated the bands from 462 irreducible k-points. The sums over the Fermi surface are at 300 K, without spin–orbit coupling. The plasma frequency is Drude's, unscreened. All electrons are taken to have one mean free path λ, which isn't calculated. Correlations that make electrons heavier are left out."], "structure": {"cell": {"a": 5.508, "b": 3.592, "c": 5.987, "beta": 90.37}, "sites": [["Ir", "1a", 0, 0, 0], ["Pt", "1a", 0.4996, 0, 0.1073], ["Pt", "1b", 0.4899, 0.5, 0.4989], ["Pt", "1b", 0.9918, 0.5, 0.6089], ["Si", "1a", 0.3135, 0, 0.7239], ["Si", "1a", 0.8245, 0, 0.3797], ["Si", "1b", 0.1668, 0.5, 0.2174], ["Si", "1b", 0.6853, 0.5, 0.8905]], "relaxed_in": "r²SCAN", "starting_structure": "a guess, made by putting other elements into another crystal's structure, and relaxing or resizing it with learned potentials"}, "values": {"plasma_frequency_eV": 3.91, "rms_fermi_velocity_1e5_m_per_s": 6.3, "resistivity_times_mean_free_path_1e-16_ohm_m2": 21.9, "lowest_plasma_frequency_eV": 3.2, "highest_plasma_frequency_eV": 4.7, "resistivity_times_mean_free_path_along_best_axis_1e-16_ohm_m2": 16.6, "resistivity_times_mean_free_path_along_worst_axis_1e-16_ohm_m2": 30.3}, "ground_state": {"method": "r²SCAN", "program": "dft", "energy_above_hull_meV_per_atom": 0, "magnetic_order": "none"}, "notes_on_the_results": {"notes": ["The plasma frequency is 4.70 eV along b, 3.68 along a and 3.20 along c, with a root mean square of 3.91. On their own k-mesh, these sums have 0.22 states per eV and atom at the Fermi level.", "The resistivity times λ is 16.6 × 10⁻¹⁶ Ω m² along b, 22.9 along a and 30.3 along c, with a harmonic mean of 21.9."]}, "run_times": {"this_property": ["r²SCAN single point with band energies, 3 runs (8 atoms, 400 k-points): from 13 s (bands at 171 k-points) to 21 s (bands at 320 k-points) on 16 vCPUs (AMD EPYC), summing to 50 s.", "BoltzTraP2, band interpolation and Boltzmann transport, 2 runs (8 atoms, 3 bands): 6 s (171 irreducible k-points) and 6 s (462 irreducible k-points) on 4 vCPUs (AMD EPYC).", "Together these used 14 vCPU-minutes."]}}